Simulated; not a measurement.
{"property": "how strain changes a point defect's energies", "host": "silicon", "formula": "Si", "defect": "an interstitial Ti", "symbol": "Ti_i", "method": "Plane-wave PAW DFT, in a supercell of 256 sites with one k-point away from Γ, Gaussian smearing of 0.01 eV and no symmetry, at 0 K and without vibrations, dispersion or spin–orbit coupling. Each charge starts from its own lowest site, structure and spin, which a search of many sites, rebonded shapes and random moves had found in r²SCAN and HSE06, without strain. HSE06 relaxed the atoms to 0.005 eV/Å without strain, and to 0.01 at each strain of the series. DD-r²SCAN and r²SCAN each moved the atoms again, without strain. Each method has its own lattice and elastic constants, and its cutoff's middle is 390 eV in HSE06, 450 eV in DD-r²SCAN and 450 eV in r²SCAN. DD-r²SCAN is a dielectric-dependent global hybrid on r²SCAN, whose 8.5% of exact exchange is the inverse of r²SCAN's optical permittivity. G₀W₀ gives only the slope of the host's gap, on r²SCAN's orbitals and lattice and among 6×6×6 k-points, and warned that its gap or screening isn't converged. Each relaxed cell was searched for lower electronic states, with an open shell's net spin held. A strained one starts from the unstrained structure and magnetic order, so another form may come lower under strain. Dipoles come from the stress less the perfect supercell's, averaged over the defect's own symmetry. Charged formation energies have Kumagai and Oba's correction, with r²SCAN's static permittivity and its slope in the strain. Their dipoles take the band edge's own slope, in place of the program's estimated offset.", "known_error": "Against measurements, and as a share of their mean size, HSE06 missed the volumes of 12 dopants in Si, Ge, GaAs and diamond by 20% on average, the pressure shifts of 16 levels in Si, Ge, GaAs and InP by 19%, and the traceless dipoles of 6 defects in Si and diamond by 26%, with every clear sign right. Most of those levels' shifts are largely the band's own. No other host was checked, and so no oxide or nitride.", "definitions": "Strain and stress are positive in tension. The conventional cell's a lies along x and its b in the plane of x and y, and tensors are listed as xx, yy, zz, yz, xz and xy. The elastic dipole is minus the formation energy's slope in the strain, with the atoms' chemical potentials fixed. The relaxation volume is that energy's slope in the pressure, where 1 Å³ is 6.24 meV/GPa. It's the crystal's change of volume at a fixed number of sites. An atom's listed neighbours are only its nearest, and may leave out bonds that are over about a tenth longer. A charged defect's values depend on where its electrons go, and have the Fermi level tied to the valence band's top unless they name the conduction band. Where a strain splits either edge, dipoles and slopes take its mean, while the series takes the highest valence state and the lowest conduction one. Under biaxial strain the crystal is a film on the named plane with a free face, and under uniaxial stress a bar along the named direction with free sides, both by linear elasticity. Slopes are for the printed orientation under each equivalent plane or direction. The series takes at each sign the one that lowers the energy most, as if the defect could turn. Each charge is oriented and turned by itself, so the difference of two charges' printed slopes needn't be a level's.", "notes": [], "host_crystal": {"space_group": "Fd-3m", "a_b_c_Å": {"HSE06": [5.439, 5.439, 5.439], "DD-r²SCAN": [5.438, 5.438, 5.438], "r²SCAN": [5.444, 5.444, 5.444]}, "volume_per_atom_Å3": {"HSE06": 20.11, "DD-r²SCAN": 20.1, "r²SCAN": 20.17}, "bulk_modulus_GPa": {"HSE06": 98, "DD-r²SCAN": 99, "r²SCAN": 97}, "elastic_constants_in_HSE06_GPa": {"C11": 169, "C12": 63, "C44": 81}, "band_gap_eV": {"HSE06": 1.14, "DD-r²SCAN": 1.13, "r²SCAN": 0.77}, "gap_under_pressure_meV_per_GPa": {"HSE06": -17.8, "DD-r²SCAN": -17.0, "r²SCAN": -17.7, "G₀W₀": -15.4}, "dipole_to_add_per_unit_charge_for_the_conduction_band_in_HSE06_eV": [-1.7, -1.7, -1.7, 0.0, 0.0, 0.0]}, "states": [{"charge": 2, "net_spin_μB": 2, "structure_in_HSE06": {"point_group_within_0.04_Å": "3m", "in_words": "One Ti lies between the sites, with 4 Si at 2.48 to 2.51 Å and 6 Si at 2.74 to 2.81 Å. The largest moments, in μB, are 1.20 on Ti.", "nearest_atoms_Å": ["Ti 0.00 0.00 0.00", "Si -1.38 -1.45 -1.45", "Si 1.45 1.38 -1.45", "Si 1.45 -1.45 1.38", "Si -1.45 1.45 1.45", "Si -0.01 0.01 2.74", "Si -2.74 0.01 0.01", "Si -0.01 2.74 0.01", "Si 2.81 -0.01 -0.01", "Si 0.01 -0.01 -2.81", "Si 0.01 -2.81 -0.01"]}, "Bader_charges_and_volumes_in_HSE06": "Ti +1.19 e and 11.2 Å³", "elastic_dipole_eV": {"HSE06": [6.7, 6.7, 6.7, 0.2, -0.2, -0.2], "DD-r²SCAN": [6.7, 6.7, 6.7, 0.2, -0.2, -0.2], "r²SCAN": [6.3, 6.3, 6.3, 0.1, -0.1, -0.1]}, "relaxation_volume_Å3": {"HSE06": 10.9, "DD-r²SCAN": 10.8, "r²SCAN": 10.5}, "relaxation_volume_with_the_Fermi_level_at_the_conduction_band_Å3": {"HSE06": 5.2, "DD-r²SCAN": 5.3, "r²SCAN": 4.8}, "slopes_of_the_formation_energy": {"meV_per_%_of_biaxial_strain": {"(0 0 1), (0 1 0), (1 0 0)": {"HSE06": -84, "DD-r²SCAN": -84, "r²SCAN": -80}}, "meV_per_%_of_strain_under_uniaxial_stress": {"[1 1 0], [1 0 1], [0 1 -1]": {"HSE06": -37, "DD-r²SCAN": -38, "r²SCAN": -37}, "[1 -1 0], [1 0 -1], [0 1 1]": {"HSE06": -41, "DD-r²SCAN": -41, "r²SCAN": -38}}}}, {"charge": 1, "net_spin_μB": 3, "structure_in_HSE06": {"point_group_within_0.04_Å": "-43m", "in_words": "One Ti lies between the sites, with 4 Si at 2.47 Å and 6 Si at 2.77 Å. The largest moments, in μB, are 1.52 on Ti, 0.10 on Si, 0.10 on Si and 0.10 on Si.", "nearest_atoms_Å": ["Ti 0.00 0.00 0.00", "Si -1.43 -1.43 1.43", "Si 1.43 1.43 1.43", "Si 1.43 -1.43 -1.43", "Si -1.43 1.43 -1.43", "Si 0.00 0.00 -2.77", "Si 0.00 0.00 2.77", "Si -2.77 0.00 0.00", "Si 0.00 -2.77 0.00", "Si 2.77 0.00 0.00", "Si 0.00 2.77 0.00"]}, "Bader_charges_and_volumes_in_HSE06": "Ti +1.06 e and 11.6 Å³", "elastic_dipole_eV": {"HSE06": [5.4, 5.4, 5.4, 0.0, 0.0, 0.0], "DD-r²SCAN": [5.5, 5.5, 5.5, 0.0, 0.0, 0.0], "r²SCAN": [5.3, 5.3, 5.3, 0.0, 0.0, 0.0]}, "relaxation_volume_Å3": {"HSE06": 8.8, "DD-r²SCAN": 9.0, "r²SCAN": 8.7}, "relaxation_volume_with_the_Fermi_level_at_the_conduction_band_Å3": {"HSE06": 6.0, "DD-r²SCAN": 6.3, "r²SCAN": 5.9}, "slopes_of_the_formation_energy": {"meV_per_%_of_biaxial_strain": {"(0 0 1), (0 1 0), (1 0 0)": {"HSE06": -68, "DD-r²SCAN": -70, "r²SCAN": -67}}, "meV_per_%_of_strain_under_uniaxial_stress": {"[1 1 0], [1 -1 0], [1 0 -1], [0 1 1], [1 0 1], [0 1 -1]": {"HSE06": -32, "DD-r²SCAN": -33, "r²SCAN": -31}}}}, {"charge": 0, "net_spin_μB": 2, "structure_in_HSE06": {"point_group_within_0.04_Å": "3m", "in_words": "One Ti lies between the sites, with 4 Si at 2.42 to 2.47 Å and 6 Si at 2.74 to 2.78 Å. The largest moments, in μB, are 1.14 on Ti.", "nearest_atoms_Å": ["Ti 0.00 0.00 0.00", "Si -1.40 -1.40 1.40", "Si 1.42 1.42 1.44", "Si 1.42 -1.44 -1.42", "Si -1.44 1.42 -1.42", "Si 0.02 0.02 -2.74", "Si 2.74 0.02 -0.02", "Si 0.02 2.74 -0.02", "Si 0.03 0.03 2.78", "Si -2.78 0.03 -0.03", "Si 0.03 -2.78 -0.03"]}, "Bader_charges_and_volumes_in_HSE06": "Ti +1.03 e and 11.6 Å³", "elastic_dipole_eV": {"HSE06": [3.4, 3.4, 3.4, 0.1, 0.1, -0.1], "DD-r²SCAN": [3.6, 3.6, 3.6, 0.1, 0.1, -0.1], "r²SCAN": [3.3, 3.3, 3.3, 0.1, 0.1, -0.1]}, "relaxation_volume_Å3": {"HSE06": 5.6, "DD-r²SCAN": 5.8, "r²SCAN": 5.5}, "slopes_of_the_formation_energy": {"meV_per_%_of_biaxial_strain": {"(0 0 1), (0 1 0), (1 0 0)": {"HSE06": -43, "DD-r²SCAN": -46, "r²SCAN": -42}}, "meV_per_%_of_strain_under_uniaxial_stress": {"[1 1 0], [1 0 -1], [0 1 -1]": {"HSE06": -19, "DD-r²SCAN": -20, "r²SCAN": -19}, "[1 -1 0], [0 1 1], [1 0 1]": {"HSE06": -21, "DD-r²SCAN": -23, "r²SCAN": -21}}}}], "levels": [{"transition": "(+2/+1)", "notes": ["In r²SCAN it lies outside the gap."], "above_the_valence_band_eV": {"HSE06": 0.13, "DD-r²SCAN": 0.06, "r²SCAN": -0.11}, "growth_of_its_distance_from_the_valence_band_meV_per_GPa": {"HSE06": -13, "DD-r²SCAN": -11, "r²SCAN": -11}, "growth_of_its_distance_from_the_conduction_band_meV_per_GPa": {"HSE06": -5, "DD-r²SCAN": -6, "r²SCAN": -7}}, {"transition": "(+1/0)", "above_the_valence_band_eV": {"HSE06": 1.05, "DD-r²SCAN": 0.98, "r²SCAN": 0.7}, "growth_of_its_distance_from_the_valence_band_meV_per_GPa": {"HSE06": -20, "DD-r²SCAN": -20, "r²SCAN": -20}, "growth_of_its_distance_from_the_conduction_band_meV_per_GPa": {"HSE06": 3, "DD-r²SCAN": 3, "r²SCAN": 2}}], "agreement_of_the_methods": "Each of the defect's volumes and slopes has 3 methods. Of the 16 that aren't close to zero, they agree on every sign, and their range is a median 6% of the largest size. They agree on the order of the charges' volumes.", "series_in_HSE06": {"hydrostatic_pressure": {"volume_change_%": [-1.5, 0.0, 1.5], "pressure_GPa": [1.52, 0.0, -1.42], "band_gap_eV": [1.109, 1.136, 1.162], "charge_+2": {"change_in_formation_energy_meV": [102, 0, -98], "the_same_at_the_conduction_band_meV": [48, 0, -46], "mean_distance_from_Ti_to_its_7_nearest_Si_Å": [2.582, 2.594, 2.605]}, "charge_+1": {"change_in_formation_energy_meV": [83, 0, -79], "the_same_at_the_conduction_band_meV": [56, 0, -53], "mean_distance_from_Ti_to_its_10_nearest_Si_Å": [2.635, 2.647, 2.66]}, "charge_0": {"change_in_formation_energy_meV": [53, 0, -50], "mean_distance_from_Ti_to_its_4_nearest_Si_Å": [2.448, 2.457, 2.465]}, "(+2/+1)_above_the_valence_band_eV": [0.109, 0.128, 0.146], "(+1/0)_above_the_valence_band_eV": [1.023, 1.054, 1.083]}, "biaxial_strain_on_(0 0 1)_unless_another_is_named": {"strain_%": [-2.0, -1.0, 0.0, 1.0, 2.0], "stress_GPa": [-3.92, -1.9, 0.0, 1.8, 3.49], "volume_change_per_unit_strain": 1.26, "band_gap_eV": [0.89, 1.015, 1.136, 0.965, 0.799], "rise_of_the_valence_top_beyond_its_mean_slope_meV": [97, 46, 0, 86, 169], "what_spin–orbit_coupling_would_add_to_that_rise_meV": [0, 0, 0, -14, -16], "charge_+2": {"change_in_formation_energy_meV": [359, 175, 0, 88, 171], "the_same_at_the_conduction_band_meV": [-133, -67, 0, -254, -503], "mean_distance_from_Ti_to_its_7_nearest_Si_Å": [2.575, 2.584, 2.594, 2.604, 2.614]}, "charge_+1": {"change_in_formation_energy_meV": [239, 116, 0, 20, 40], "the_same_at_the_conduction_band_meV": [-7, -6, 0, -151, -297], "mean_distance_from_Ti_to_its_10_nearest_Si_Å": [2.627, 2.637, 2.647, 2.658, 2.668]}, "charge_0": {"change_in_formation_energy_meV": [31, 17, 0, -83, -192], "mean_distance_from_Ti_to_its_4_nearest_Si_Å": [2.444, 2.45, 2.457, 2.465, 2.474]}, "(+2/+1)_above_the_valence_band_eV": [0.007, 0.068, 0.128, 0.059, -0.003], "notes": ["At +2%, (+2/+1) lies in the valence band, so the charge +2 isn't stable in the gap there, though the supercell holds it.", "At +2%, (+1/0) lies in the conduction band, so the charge 0 isn't stable in the gap there, though the supercell holds it."], "(+1/0)_above_the_valence_band_eV": [0.846, 0.955, 1.054, 0.951, 0.821]}, "uniaxial_stress_along_[1 1 0]_unless_another_is_named": {"strain_%": [-1.0, 0.0, 1.0], "stress_GPa": [-1.76, 0.0, 1.7], "volume_change_per_unit_strain": 0.59, "band_gap_eV": [1.027, 1.136, 1.048], "rise_of_the_valence_top_beyond_its_mean_slope_meV": [74, 0, 40], "what_spin–orbit_coupling_would_add_to_that_rise_meV": [-13, 0, -5], "charge_+2": {"direction": ["[1 1 0]", null, "[1 -1 0]"], "change_in_formation_energy_meV": [185, 0, 37], "the_same_at_the_conduction_band_meV": [-33, 0, -139], "mean_distance_from_Ti_to_its_7_nearest_Si_Å": [2.588, 2.594, 2.597]}, "charge_+1": {"change_in_formation_energy_meV": [105, 0, 7], "the_same_at_the_conduction_band_meV": [-4, 0, -81], "mean_distance_from_Ti_to_its_10_nearest_Si_Å": [2.643, 2.647, 2.652]}, "charge_0": {"direction": ["[1 1 0]", null, "[1 -1 0]"], "change_in_formation_energy_meV": [8, 0, -39], "mean_distance_from_Ti_to_its_4_nearest_Si_Å": [2.454, 2.457, 2.462]}, "(+2/+1)_above_the_valence_band_eV": [0.048, 0.128, 0.098], "(+1/0)_above_the_valence_band_eV": [0.956, 1.054, 1.008]}}, "run_times": ["HSE06 relaxation and search for lower states of the perfect supercell, in the DFT code (256 atoms): 30 s on one H200.", "HSE06 relaxation and search for lower states, in the DFT code, 2 runs (257 atoms): 45 to 84 s each on one H200.", "HSE06 relaxations and searches for lower states under strain of the perfect supercell, in the DFT code, 2 runs (256 atoms): 59 to 105 s each on one H100.", "HSE06 relaxations and searches for lower states under strain of the perfect supercell, in the DFT code, 2 runs (256 atoms): 61 to 65 s each on one H200.", "HSE06 relaxations and searches for lower states under strain, in the DFT code, 3 runs (257 atoms): 250 to 609 s each on one H200.", "HSE06 relaxation and search for lower states, in the DFT code (257 atoms): 57 s on one H100.", "DD-r²SCAN relaxation and search for lower states of the perfect supercell, in the DFT code (256 atoms): 47 s on one H200.", "DD-r²SCAN relaxation and search for lower states, in the DFT code, 2 runs (257 atoms): 78 to 105 s each on one H200.", "DD-r²SCAN relaxation and search for lower states, in the DFT code (257 atoms): 62 s on one H100.", "r²SCAN relaxation and search for lower states of the perfect supercell, in the DFT code (256 atoms): 158 s on 16 vCPUs (AMD EPYC).", "r²SCAN relaxation and search for lower states, in the DFT code, 3 runs (257 atoms): 244 to 410 s each on 16 vCPUs (AMD EPYC)."]}